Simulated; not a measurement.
{"subject": "Diffusion of C along the (11-23)[1-100] symmetric tilt boundary of Ru (hcp)", "series": ["Solutes and the host's own atoms diffusing along the (11-23)[1-100] symmetric tilt boundary of Ru (hcp), in which the moving element changes", "Diffusion of C along grain boundaries of Ru (hcp), in which the boundary changes", "Diffusion of C along the (11-23)[1-100] symmetric tilt boundary of metals, in which the host changes"], "method": "Plane-wave PAW r²SCAN, at a cutoff of 450 eV, with no spin–orbit coupling, zero-point energy, tunnelling or entropy. The periodic cell has 156 sites and one defect, 9.2 Å from its images. Its size is fixed, as are the atoms at its second boundary, 13.0 Å away. The perfect crystal's cell has 96 sites, and meshes that are about as dense. A learned potential proposed the defect's forms and the hops between them, some of several atoms at once, within about 4.5 Å of the boundary. An optimiser of ours then relaxed on r²SCAN's forces the forms that might be lowest, and the forms and saddles of the lowest routes, aiming at 0.03 eV/Å, on 4 k-points and with a Gaussian smearing of 0.25 eV. Those runs had no spin. Hops in which atoms pass from site to site in a ring round the cell were left out. Each relaxed hop was traced from end to end, in steps that move no atom by more than about 1 Å, so a short one may have no points but its ends and its top. No frequencies were calculated. Each energy is a single point on 25 k-points, with a search for lower electronic states, extrapolated from a smearing of 0.15 eV. There the program solves a few k-points and interpolates to the rest, and the search's trials take a coarser mesh. The other methods are such single points on r²SCAN's deciding structures, on 25 k-points, scaled to their own volume of Ru: PBEsol (390 eV, lengths × 0.9954) and RPBE (390 eV, lengths × 1.0116). Lengths, charges and moments are r²SCAN's. A route is a chain of hops that carries C on without end, at least partly along the named direction, and its migration barrier is its highest point over that defect's lowest form. Each activation energy counts from the lowest state in its own cell, so where the boundary binds the mover it can have a higher one than the crystal and still carry more. An activation energy adds the cost of forming that defect from the lowest state of C in the same cell, with the host's atoms taken from or given to the perfect crystal. C was made to travel only as an interstitial.", "known_errors": "In random cases without a gap, a second search, twice as hard and on another potential, changed the easiest direction's value by 0.03 eV on average (2% of the mean value), and by over 0.1 eV in 4 of 32, and the other direction's by 0.02 eV on average (1% of the mean value), and by over 0.1 eV in 3 of 32. In tests, mostly of metals' grain boundaries, a new search in a cell of about twice the area changed the easiest direction's value by 0.15 eV on average (8% of the mean value), and by over 0.1 eV in 7 of 12, and the other direction's by 0.13 eV on average (6% of the mean value), and by over 0.1 eV in 3 of 11. One ordered boundary or interface at 0 K isn't a real one, which is more disordered and has many routes.", "lab_check": "This sort missed its lab check, of activation energies in metals. Differences between guests in one metal were off by 0.41 eV, or 148% of their measured size. Differences between metals' self-diffusion were off by 0.50 eV, or 54% of their measured size. Most guests' measurements are of the triple product, which includes segregation, and were compared with the route's top over the guest in the perfect crystal. The median of three of our higher-energy boundaries stood for a polycrystal. Each was taken in its easiest direction, though a real polycrystal needs the harder ones too.", "clean_boundary": {"method": "r²SCAN", "crystal": "hcp", "disorientation_deg": 87.18, "energy_J_m2": 1.886, "excess_volume_A": 0.29, "work_of_separation_J_m2": 5.13, "roomiest_hole_radius_A": 2.09, "roomiest_hole_radius_in_the_bulk_A": 1.89, "repeat_in_coincidence_cells": 1, "found_by": "A search of 1,621 trials on interatomic potentials, ranked by the learned PET-MAD, varied the grains' slide, the boundary's number of atoms and its repeat, at the crystal's composition. r²SCAN relaxed the lowest candidates, and this is the lowest of those that ended soundly, or the simplest that ties with it."}, "in_the_perfect_crystal": [{"defect": "C on a site", "searched": {"PET-MAD": {"starts": 5, "forms": 1}, "r²SCAN": {"forms": 1}}, "forms": [{"form": "A", "C": {"neighbours_A": {"Ru": [1.97, 1.97, 1.98, 1.98, 2.21]}, "next_atom_beyond_those_A": 3.15, "Voronoi_volume_A3": 11.5, "from_the_nearest_Ru_site_A": 1.59, "Bader_charge_e": -0.76}, "over_the_lowest_form_eV": {"r²SCAN": 0.0}}], "lowest_form_over_the_lowest_state_of_C_here_eV": {"r²SCAN": 1.9, "PBEsol": 2.12, "RPBE": 1.84}}, {"defect": "C as an interstitial", "searched": {"PET-MAD": {"starts": 23, "forms": 2, "paths": 15}, "r²SCAN": {"forms": 1, "paths": 1, "further_tops_looked_at": 1}}, "forms": [{"form": "A", "C": {"neighbours_A": {"Ru": [2.0, 2.0, 2.0, 2.0, 2.0, 2.0]}, "next_atom_beyond_those_A": 3.34, "Voronoi_volume_A3": 8.0, "Bader_charge_e": -0.9}, "over_the_lowest_form_eV": {"r²SCAN": 0.0}}], "lowest_form_over_the_lowest_state_of_C_here_eV": {"r²SCAN": 0.0, "PBEsol": 0.0, "RPBE": 0.0}, "main_hops": [{"hop": 1, "between_forms": ["A", "A"], "atoms_that_move_A": [["C", 2.13]], "C_at_the_top": {"neighbours_A": {"Ru": [1.83, 1.83, 1.83]}, "next_atom_beyond_those_A": 2.65, "Voronoi_volume_A3": 9.3, "Bader_charge_e": -0.63}, "top_over_its_two_ends_eV": {"r²SCAN": [1.46, 1.46]}, "top_over_the_lowest_form_eV": {"r²SCAN": 1.46}}], "lowest_route_in_any_direction": {"hops_in_a_repeat": 2, "repeat_A": 4.26, "highest_hop": 1, "migration_barrier_eV": {"r²SCAN": 1.46, "PBEsol": 1.58, "RPBE": 1.39}}}], "at_the_boundary": [{"defect": "C on a site", "searched": {"PET-MAD": {"starts": 25, "forms": 12}, "r²SCAN": {"forms": 4}}, "forms": [{"form": "A", "C": {"height_A": 0.29, "neighbours_A": {"Ru": [1.98, 1.99, 2.04, 2.08]}, "next_atom_beyond_those_A": 2.88, "Voronoi_volume_A3": 12.7, "from_the_nearest_Ru_site_A": 0.95, "Bader_charge_e": -0.69}, "over_the_lowest_form_eV": {"r²SCAN": 0.0}}], "lowest_form_over_the_lowest_state_of_C_here_eV": {"r²SCAN": 1.44, "PBEsol": 1.65, "RPBE": 1.4}}, {"defect": "C as an interstitial", "searched": {"PET-MAD": {"starts": 83, "forms": 24, "paths": 186}, "r²SCAN": {"forms": 6, "paths": 6, "further_tops_looked_at": 8}}, "forms": [{"form": "A", "C": {"height_A": 0.21, "neighbours_A": {"Ru": [1.99, 2.01, 2.03, 2.12, 2.13]}, "next_atom_beyond_those_A": 2.52, "Voronoi_volume_A3": 9.7, "Bader_charge_e": -0.81}, "over_the_lowest_form_eV": {"r²SCAN": 0.0}}, {"form": "B", "C": {"height_A": 0.02, "neighbours_A": {"Ru": [2.03, 2.04, 2.07, 2.07, 2.1]}, "next_atom_beyond_those_A": 2.66, "Voronoi_volume_A3": 9.8, "Bader_charge_e": -0.8}, "over_the_lowest_form_eV": {"r²SCAN": 0.05}}, {"form": "C", "C": {"height_A": 0.69, "neighbours_A": {"Ru": [1.92, 1.92, 2.08, 2.14, 2.19]}, "next_atom_beyond_those_A": 2.56, "Voronoi_volume_A3": 9.9, "Bader_charge_e": -0.78}, "over_the_lowest_form_eV": {"r²SCAN": 0.16}}, {"form": "D", "C": {"height_A": 0.46, "neighbours_A": {"Ru": [2.04, 2.09, 2.1, 2.13, 2.24, 2.24]}, "next_atom_beyond_those_A": 2.8, "Voronoi_volume_A3": 10.0, "Bader_charge_e": -0.82}, "over_the_lowest_form_eV": {"r²SCAN": 0.16}}, {"form": "E", "C": {"height_A": 1.01, "neighbours_A": {"Ru": [1.98, 2.02, 2.03, 2.07, 2.07, 2.25]}, "next_atom_beyond_those_A": 2.83, "Voronoi_volume_A3": 9.2, "Bader_charge_e": -0.85}, "over_the_lowest_form_eV": {"r²SCAN": 0.41}}], "lowest_form_over_the_lowest_state_of_C_here_eV": {"r²SCAN": 0.0, "PBEsol": 0.0, "RPBE": 0.0}, "main_hops": [{"hop": 1, "between_forms": ["D", "D"], "atoms_that_move_A": [["C", 1.77], ["Ru", 0.94], ["Ru", 0.94]], "C_at_the_top": {"height_A": 0.29, "neighbours_A": {"Ru": [2.04, 2.1, 2.1, 2.11, 2.13, 2.44, 2.45, 2.69]}, "next_atom_beyond_those_A": 3.12, "Voronoi_volume_A3": 9.5, "Bader_charge_e": -0.83}, "top_over_its_two_ends_eV": {"r²SCAN": [0.12, 0.12]}, "top_over_the_lowest_form_eV": {"r²SCAN": 0.29}}, {"hop": 2, "between_forms": ["D", "C"], "atoms_that_move_A": [["C", 1.26]], "C_at_the_top": {"height_A": 0.62, "neighbours_A": {"Ru": [1.92, 1.94, 2.04]}, "next_atom_beyond_those_A": 2.32, "Voronoi_volume_A3": 10.3, "Bader_charge_e": -0.73}, "top_over_its_two_ends_eV": {"r²SCAN": [0.19, 0.2]}, "top_over_the_lowest_form_eV": {"r²SCAN": 0.36}}, {"hop": 3, "between_forms": ["C", "C"], "atoms_that_move_A": [["C", 1.62], ["Ru", 0.82], ["Ru", 0.82]], "C_at_the_top": {"height_A": 0.09, "neighbours_A": {"Ru": [1.88, 1.95, 1.98, 2.2, 2.25]}, "next_atom_beyond_those_A": 2.76, "Voronoi_volume_A3": 10.4, "Bader_charge_e": -0.75}, "top_over_its_two_ends_eV": {"r²SCAN": [0.26, 0.26]}, "top_over_the_lowest_form_eV": {"r²SCAN": 0.41}}, {"hop": 4, "between_forms": ["A", "E"], "atoms_that_move_A": [["C", 1.47]], "C_at_the_top": {"height_A": 0.63, "neighbours_A": {"Ru": [1.94, 1.97, 2.01, 2.23, 2.31, 2.34]}, "next_atom_beyond_those_A": 2.75, "Voronoi_volume_A3": 9.6, "Bader_charge_e": -0.79}, "top_over_its_two_ends_eV": {"r²SCAN": [0.51, 0.1]}, "top_over_the_lowest_form_eV": {"r²SCAN": 0.51}}, {"hop": 5, "between_forms": ["A", "D"], "atoms_that_move_A": [["C", 2.85]], "C_at_the_top": {"height_A": 0.53, "neighbours_A": {"Ru": [1.86, 1.89, 2.09, 2.16]}, "next_atom_beyond_those_A": 2.47, "Voronoi_volume_A3": 10.4, "Bader_charge_e": -0.76}, "top_over_its_two_ends_eV": {"r²SCAN": [0.88, 0.71]}, "top_over_the_lowest_form_eV": {"r²SCAN": 0.88}}, {"hop": 6, "between_forms": ["C", "E"], "atoms_that_move_A": [["C", 2.09]], "C_at_the_top": {"height_A": 1.15, "neighbours_A": {"Ru": [1.95, 1.96, 2.01, 2.03]}, "next_atom_beyond_those_A": 2.46, "Voronoi_volume_A3": 10.1, "Bader_charge_e": -0.79}, "top_over_its_two_ends_eV": {"r²SCAN": [0.85, 0.6]}, "top_over_the_lowest_form_eV": {"r²SCAN": 1.01}}], "lowest_route_along_[1-100]": {"hops_in_a_repeat": 4, "repeat_A": {"[1-100]": 4.68, "[11-2-2]": 0.0}, "highest_hop": 3, "migration_barrier_eV": {"r²SCAN": 0.41, "PBEsol": 0.55, "RPBE": 0.4}}, "lowest_route_along_[11-2-2]": {"hops_in_a_repeat": 4, "repeat_A": {"[1-100]": 2.34, "[11-2-2]": 5.88}, "highest_hop": 6, "migration_barrier_eV": {"r²SCAN": 1.01, "PBEsol": 1.06, "RPBE": 0.92}}}], "result": {"in the perfect crystal": {"carried_in_r²SCAN_by": "C as an interstitial", "activation_energy_eV": {"r²SCAN": 1.46, "PBEsol": 1.58, "RPBE": 1.39}}, "along [1-100]": {"carried_in_r²SCAN_by": "C as an interstitial", "activation_energy_eV": {"r²SCAN": 0.41, "PBEsol": 0.55, "RPBE": 0.4}}, "along [11-2-2]": {"carried_in_r²SCAN_by": "C as an interstitial", "activation_energy_eV": {"r²SCAN": 1.01, "PBEsol": 1.06, "RPBE": 0.92}}, "segregation_energy_eV_negative_if_bound": {"r²SCAN": -1.21, "PBEsol": -1.28, "RPBE": -1.06}, "easiest_top_over_the_lowest_state_in_the_perfect_crystal_eV": {"r²SCAN": -0.8, "PBEsol": -0.72, "RPBE": -0.67}, "easiest_direction_less_the_perfect_crystal_eV": {"r²SCAN": -1.04, "PBEsol": -1.03, "RPBE": -1.0}, "agreement": "The methods agree on the sign. In r²SCAN, PBEsol and RPBE the activation energy is lower along the boundary. They span 0.04 eV, or 4% of the largest.", "with_the_segregation_energy_counted": {"about": "That difference plus the segregation energy is the change in the activation energy of the flux of C, while it's dilute and in equilibrium with the perfect crystal. A strongly bound one soon fills its sites, and then gains less.", "easiest_direction_less_the_perfect_crystal_eV": {"r²SCAN": -2.25, "PBEsol": -2.3, "RPBE": -2.06}, "agreement": "The methods agree on the sign. In r²SCAN, PBEsol and RPBE that flux has a lower activation energy along the boundary. They span 0.24 eV, or 10% of the largest."}, "log10_rates": {"about": "The common logarithm of (kT/h) exp(−E/kT), per second, with that activation energy as E. The prefactor is assumed, and entropies and correlation are left out, so it may be off by a few powers of ten.", "at_100_C": {"easiest direction": {"r²SCAN": 7.4, "PBEsol": 5.5, "RPBE": 7.5, "spread": 2.0}, "perfect crystal": {"r²SCAN": -6.8, "PBEsol": -8.4, "RPBE": -5.9, "spread": 2.5}}, "at_400_C": {"easiest direction": {"r²SCAN": 10.1, "PBEsol": 9.0, "RPBE": 10.2, "spread": 1.2}, "perfect crystal": {"r²SCAN": 2.2, "PBEsol": 1.3, "RPBE": 2.7, "spread": 1.4}}}}, "structures": {"of": "C as an interstitial, at the boundary, relaxed in r²SCAN", "cell_A": [[7.0255, -5.8839, 0.0], [7.0255, 5.8839, 0.0], [0.0, 0.0, 26.038]], "boundary_at_z_A": 13.02, "symbols": "Ru Ru Ru Ru Ru Ru Ru Ru Ru Ru Ru Ru Ru Ru Ru Ru Ru Ru Ru Ru Ru Ru Ru Ru Ru Ru Ru Ru Ru Ru Ru Ru Ru Ru Ru Ru Ru Ru Ru Ru Ru Ru Ru Ru Ru Ru Ru Ru Ru Ru Ru Ru Ru Ru Ru Ru Ru Ru Ru Ru Ru Ru Ru Ru Ru Ru Ru Ru Ru Ru Ru Ru Ru Ru Ru Ru Ru Ru Ru Ru Ru Ru Ru Ru Ru Ru Ru Ru Ru Ru Ru Ru Ru Ru Ru Ru Ru Ru Ru Ru Ru Ru Ru Ru Ru Ru Ru Ru Ru Ru Ru Ru Ru Ru Ru Ru Ru Ru Ru Ru Ru Ru Ru Ru Ru Ru Ru Ru Ru Ru Ru Ru Ru Ru Ru Ru Ru Ru Ru Ru Ru Ru Ru Ru Ru Ru Ru Ru Ru Ru Ru Ru Ru Ru Ru Ru C", "lowest_form_A": [[2.34, 2.72, 0.0], [1.21, 0.24, 0.58], [-0.11, 3.74, 1.21], [3.74, 1.25, 1.69], [0.95, 1.25, 24.35], [0.11, 3.74, 24.83], [3.48, 0.24, 25.46], [7.02, 2.72, 0.0], [5.89, 0.24, 0.58], [4.57, 3.74, 1.21], [8.42, 1.25, 1.69], [5.63, 1.25, 24.35], [4.79, 3.74, 24.83], [8.16, 0.24, 25.46], [11.71, 2.72, 0.0], [10.58, 0.24, 0.58], [9.26, 3.74, 1.21], [13.1, 1.25, 1.69], [10.31, 1.25, 24.35], [9.48, 3.74, 24.83], [12.84, 0.24, 25.46], [2.17, 4.59, 2.03], [1.37, 2.13, 2.55], [-0.18, 5.55, 3.08], [-0.97, 3.1, 3.59], [-0.17, 0.61, 4.07], [1.38, 4.01, 4.53], [2.16, 1.54, 5.02], [-0.96, 4.95, 5.52], [-0.18, 2.48, 6.01], [3.72, -0.0, 6.5], [2.16, 3.41, 6.98], [1.38, 0.93, 7.47], [-0.2, 4.34, 7.97], [3.71, 1.87, 8.45], [2.16, 5.28, 8.93], [1.36, 2.79, 9.39], [2.15, 0.32, 9.92], [-0.98, 3.74, 10.45], [-0.18, 1.27, 10.96], [1.34, 4.66, 11.33], [2.14, 2.18, 11.77], [-1.1, 5.56, 12.38], [0.0, 3.11, 13.02], [1.14, 5.61, 13.63], [2.45, 2.11, 14.26], [-1.37, 4.63, 14.72], [0.18, 1.31, 15.12], [0.98, 3.76, 15.59], [2.52, 0.32, 16.15], [3.31, 2.79, 16.63], [2.51, 5.27, 17.11], [0.97, 1.87, 17.59], [0.19, 4.35, 18.07], [3.3, 0.92, 18.57], [2.52, 3.4, 19.05], [0.96, 0.0, 19.54], [0.17, 2.48, 20.03], [0.96, 4.96, 20.52], [2.52, 1.54, 21.02], [-1.38, 4.01, 21.51], [0.17, 0.61, 21.97], [0.97, 3.1, 22.45], [0.18, 5.55, 22.96], [3.31, 2.13, 23.48], [2.51, 4.59, 24.01], [6.86, 4.59, 2.03], [6.06, 2.13, 2.56], [4.51, 5.55, 3.08], [3.72, 3.1, 3.59], [4.51, 0.61, 4.07], [6.06, 4.01, 4.53], [6.84, 1.54, 5.03], [3.73, 4.95, 5.52], [4.51, 2.48, 6.01], [8.4, -0.0, 6.5], [6.85, 3.4, 6.99], [6.06, 0.93, 7.48], [4.5, 4.34, 7.97], [8.4, 1.87, 8.46], [6.85, 5.28, 8.92], [6.06, 2.79, 9.41], [6.84, 0.33, 9.92], [3.7, 3.77, 10.43], [4.54, 1.27, 10.92], [6.05, 4.62, 11.34], [6.94, 2.13, 11.81], [3.57, 5.61, 12.42], [4.72, 3.15, 13.07], [5.86, 5.7, 13.6], [7.16, 2.15, 14.23], [3.3, 4.64, 14.72], [4.86, 1.29, 15.1], [5.67, 3.76, 15.58], [7.21, 0.33, 16.11], [8.0, 2.79, 16.62], [7.2, 5.28, 17.1], [5.65, 1.87, 17.57], [4.87, 4.34, 18.06], [7.98, 0.93, 18.56], [7.2, 3.4, 19.05], [5.65, -0.0, 19.54], [4.86, 2.48, 20.03], [5.64, 4.96, 20.52], [7.21, 1.54, 21.01], [3.3, 4.01, 21.51], [4.85, 0.61, 21.96], [5.65, 3.1, 22.45], [4.86, 5.55, 22.96], [7.99, 2.13, 23.48], [7.19, 4.59, 24.01], [11.54, 4.59, 2.03], [10.74, 2.13, 2.56], [9.19, 5.55, 3.08], [8.4, 3.1, 3.59], [9.2, 0.61, 4.07], [10.75, 4.01, 4.53], [11.52, 1.54, 5.03], [8.41, 4.95, 5.52], [9.19, 2.48, 6.01], [13.08, -0.0, 6.5], [11.53, 3.4, 6.99], [10.75, 0.92, 7.47], [9.18, 4.34, 7.98], [13.08, 1.86, 8.46], [11.53, 5.28, 8.93], [10.74, 2.79, 9.42], [11.52, 0.32, 9.92], [8.4, 3.75, 10.46], [9.2, 1.28, 10.97], [10.75, 4.62, 11.32], [11.6, 2.12, 11.81], [8.24, 5.59, 12.38], [9.4, 3.1, 13.06], [10.45, 5.52, 13.7], [11.83, 2.15, 14.24], [8.01, 4.65, 14.7], [9.54, 1.27, 15.07], [10.34, 3.72, 15.64], [11.9, 0.33, 16.1], [12.68, 2.79, 16.64], [11.88, 5.27, 17.11], [10.33, 1.86, 17.58], [9.55, 4.34, 18.08], [12.67, 0.92, 18.56], [11.88, 3.4, 19.06], [10.34, -0.0, 19.54], [9.54, 2.48, 20.03], [10.33, 4.96, 20.52], [11.89, 1.54, 21.02], [7.99, 4.01, 21.51], [9.54, 0.61, 21.97], [10.34, 3.1, 22.45], [9.55, 5.55, 22.96], [12.68, 2.13, 23.48], [11.88, 4.59, 24.01], [3.82, 1.4, 12.81]], "top_of_the_easiest_route_A": [[2.34, 2.72, 0.0], [1.21, 0.24, 0.58], [-0.11, 3.74, 1.21], [3.74, 1.25, 1.69], [0.95, 1.25, 24.35], [0.11, 3.74, 24.83], [3.48, 0.24, 25.46], [7.02, 2.72, 0.0], [5.89, 0.24, 0.58], [4.57, 3.74, 1.21], [8.42, 1.25, 1.69], [5.63, 1.25, 24.35], [4.79, 3.74, 24.83], [8.16, 0.24, 25.46], [11.71, 2.72, 0.0], [10.58, 0.24, 0.58], [9.26, 3.74, 1.21], [13.1, 1.25, 1.69], [10.31, 1.25, 24.35], [9.48, 3.74, 24.83], [12.84, 0.24, 25.46], [2.17, 4.59, 2.03], [1.38, 2.13, 2.55], [-0.17, 5.55, 3.08], [-0.96, 3.1, 3.59], [-0.16, 0.61, 4.07], [1.39, 4.01, 4.53], [2.17, 1.54, 5.02], [-0.94, 4.95, 5.52], [-0.16, 2.47, 6.01], [3.74, -0.01, 6.5], [2.18, 3.4, 6.98], [1.4, 0.92, 7.46], [-0.16, 4.34, 7.98], [3.74, 1.87, 8.41], [2.17, 5.26, 8.94], [1.4, 2.76, 9.4], [2.21, 0.31, 9.9], [-0.95, 3.73, 10.46], [-0.15, 1.25, 10.89], [1.43, 4.57, 11.33], [2.27, 2.08, 11.8], [-1.27, 6.02, 12.64], [-0.01, 2.75, 13.02], [1.31, 6.09, 13.37], [2.44, 2.15, 14.24], [-1.45, 4.58, 14.72], [0.14, 1.25, 15.15], [0.94, 3.74, 15.57], [2.49, 0.34, 16.13], [3.29, 2.8, 16.62], [2.48, 5.28, 17.09], [0.94, 1.9, 17.58], [0.16, 4.35, 18.06], [3.28, 0.93, 18.56], [2.5, 3.41, 19.05], [0.95, 0.0, 19.54], [0.16, 2.48, 20.03], [0.94, 4.96, 20.51], [2.51, 1.55, 21.01], [-1.39, 4.01, 21.51], [0.16, 0.61, 21.97], [0.96, 3.1, 22.45], [0.17, 5.55, 22.96], [3.31, 2.13, 23.49], [2.51, 4.59, 24.01], [6.86, 4.59, 2.02], [6.06, 2.12, 2.55], [4.51, 5.55, 3.07], [3.72, 3.1, 3.58], [4.52, 0.6, 4.07], [6.07, 4.01, 4.53], [6.85, 1.54, 5.02], [3.74, 4.95, 5.52], [4.53, 2.47, 6.0], [8.41, -0.01, 6.5], [6.87, 3.4, 6.98], [6.09, 0.91, 7.49], [4.51, 4.34, 7.96], [8.42, 1.86, 8.46], [6.87, 5.27, 8.91], [6.08, 2.79, 9.39], [6.86, 0.33, 9.97], [3.72, 3.73, 10.45], [4.52, 1.32, 10.85], [6.07, 4.64, 11.31], [6.95, 2.24, 11.78], [3.65, 5.56, 12.34], [4.71, 3.08, 13.02], [5.81, 5.6, 13.64], [7.08, 2.26, 14.26], [3.26, 4.66, 14.66], [4.83, 1.25, 15.08], [5.59, 3.77, 15.61], [7.19, 0.35, 16.06], [7.96, 2.81, 16.66], [7.17, 5.28, 17.12], [5.62, 1.87, 17.58], [4.84, 4.34, 18.08], [7.96, 0.92, 18.54], [7.18, 3.41, 19.07], [5.63, 0.0, 19.54], [4.84, 2.48, 20.03], [5.63, 4.96, 20.52], [7.2, 1.55, 21.02], [3.29, 4.01, 21.51], [4.84, 0.61, 21.97], [5.64, 3.1, 22.45], [4.86, 5.55, 22.96], [7.99, 2.13, 23.48], [7.19, 4.59, 24.02], [11.54, 4.59, 2.03], [10.74, 2.12, 2.55], [9.2, 5.55, 3.08], [8.41, 3.1, 3.59], [9.21, 0.6, 4.07], [10.76, 4.0, 4.53], [11.54, 1.54, 5.02], [8.42, 4.96, 5.51], [9.21, 2.47, 6.01], [13.1, -0.01, 6.49], [11.54, 3.4, 6.99], [10.76, 0.92, 7.48], [9.2, 4.33, 7.96], [13.1, 1.89, 8.46], [11.56, 5.27, 8.95], [10.76, 2.79, 9.42], [11.55, 0.33, 9.9], [8.45, 3.75, 10.43], [9.22, 1.24, 10.95], [10.78, 4.64, 11.38], [11.62, 2.13, 11.8], [8.24, 5.58, 12.39], [9.34, 3.08, 13.03], [10.41, 5.59, 13.68], [11.77, 2.1, 14.24], [7.98, 4.65, 14.72], [9.53, 1.33, 15.2], [10.32, 3.75, 15.6], [11.84, 0.32, 16.13], [12.64, 2.78, 16.64], [11.87, 5.27, 17.1], [10.31, 1.88, 17.63], [9.54, 4.35, 18.08], [12.65, 0.93, 18.57], [11.87, 3.41, 19.06], [10.31, 0.0, 19.54], [9.52, 2.48, 20.04], [10.31, 4.96, 20.52], [11.88, 1.55, 21.02], [7.98, 4.01, 21.51], [9.52, 0.61, 21.96], [10.33, 3.1, 22.45], [9.54, 5.56, 22.96], [12.67, 2.13, 23.49], [11.88, 4.59, 24.01], [0.05, 4.63, 13.11]]}, "run_times": ["search for forms and paths on the learned potential PET-MAD, 12 runs (96 to 157 atoms): 2 to 1,363 s each on 8 vCPUs (AMD EPYC, Intel Xeon).", "search for forms and paths on the learned potential PET-MAD (157 atoms): 2,041 s on 16 vCPUs (AMD EPYC).", "r²SCAN relaxations of forms, paths and saddles in the DFT code, 20 runs (96 to 157 atoms): 268 to 4,475 s each on 8 vCPUs (AMD EPYC, Intel Xeon).", "r²SCAN single point, with a search for lower electronic states, in the DFT code, 13 runs (156 to 157 atoms): 45 to 68 s each on one H100.", "PBEsol stresses of the perfect crystal, for its lattice, in the DFT code (2 atoms): 13 s on 16 vCPUs (AMD EPYC).", "PBEsol single point, with a search for lower electronic states, in the DFT code, 7 runs (156 to 157 atoms): 27 to 33 s each on one H100.", "RPBE stresses of the perfect crystal, for its lattice, in the DFT code (2 atoms): 13 s on 16 vCPUs (AMD EPYC).", "RPBE single point, with a search for lower electronic states, in the DFT code, 7 runs (156 to 157 atoms): 28 to 46 s each on one H100.", "r²SCAN single point, with a search for lower electronic states, in the DFT code, 4 runs (96 to 97 atoms): 676 to 835 s each on 8 vCPUs (AMD EPYC).", "PBEsol single point, with a search for lower electronic states, in the DFT code, 4 runs (96 to 97 atoms): 264 to 1,004 s each on 8 vCPUs (AMD EPYC, Intel Xeon).", "RPBE single point, with a search for lower electronic states, in the DFT code, 4 runs (96 to 97 atoms): 291 to 504 s each on 8 vCPUs (AMD EPYC, Intel Xeon)."]}